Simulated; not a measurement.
{"material": "amorphous Si₆₉La₃₁ oxide", "family": "silicate, aluminate and oxynitride glasses", "design": {"Al": 0, "Mg": 0, "Sr": 0, "La": 31, "Y": 0, "Sc": 0, "Ta": 0, "Ti": 0, "nitrogen": 0}, "nominal_atomic_percent": {"Si": 24.25, "La": 10.9, "O": 64.85}, "method": "One small cell of this glass, which a learned potential quenched from the melt. r²SCAN in the DFT code relaxed the atoms without spin, in a cell whose volume the potential had set, and HSE06 was run on the result. A gap lies between a cell's highest filled and lowest empty levels at Γ, so tail and defect states count. The formation energy is from the elements' crystals and O₂ and N₂ molecules, with no correction. The quench is many orders of magnitude faster than any real melt's, and the glass has no hydrogen or pores, so a deposited film may be denser or lighter. This composition may crystallise or unmix when it is really melted.", "check_against_measurements": "None of these values has been checked against measurements.", "atoms_in_the_cell": {"La": 8, "O": 50, "Si": 19}, "shows_crystalline_order": false, "formation_energy_ev_per_atom": -3.151, "r2scan_gap_ev": 4.581, "hse06_gap_ev": 5.953, "relaxation": {"converged": true, "steps": 7, "energy_change_ev": -0.119, "largest_force_left_ev_per_angstrom": 0.049}, "structure_from_the_learned_potential": {"cubic_cell_side_angstrom": 10.502, "positions_angstrom": {"La": [[8.067, 0.727, 7.792], [3.878, 2.785, 7.107], [7.082, 2.686, 4.463], [2.295, 4.43, 2.692], [8.928, 2.359, 0.738], [4.696, 6.711, 0.919], [7.817, 8.918, 0.355], [5.552, 7.908, 7.755]], "O": [[7.854, 4.881, 8.416], [6.827, 7.285, 2.031], [8.16, 2.937, 6.597], [3.179, 0.519, 6.039], [4.663, 0.693, 3.472], [7.115, 1.473, 10.009], [1.462, 6.366, 6.437], [9.61, 0.133, 9.362], [8.511, 5.148, 0.455], [5.345, 10.439, 0.776], [1.69, 0.436, 8.445], [6.634, 5.482, 4.154], [1.943, 2.327, 2.624], [0.831, 1.153, 0.457], [3.811, 8.024, 2.503], [10.395, 7.009, 1.129], [10.24, 4.569, 7.172], [1.393, 9.074, 6.696], [9.262, 7.869, 9.506], [7.622, 7.847, 4.468], [2.048, 3.773, 5.911], [8.639, 10.439, 1.873], [2.267, 4.616, 8.278], [0.527, 0.114, 2.92], [1.012, 9.078, 10.312], [6.081, 4.333, 10.454], [4.076, 6.309, 4.453], [6.934, 3.088, 2.12], [3.849, 6.64, 9.166], [6.409, 9.808, 9.065], [2.654, 5.247, 0.459], [8.887, 5.978, 2.992], [4.716, 4.676, 2.163], [5.748, 0.927, 5.764], [2.027, 7.916, 4.452], [9.078, 1.94, 3.405], [7.938, 9.093, 6.756], [8.993, 10.107, 4.585], [3.772, 9.262, 7.894], [4.714, 1.458, 8.861], [4.463, 8.985, 4.947], [4.575, 2.28, 1.281], [0.089, 4.377, 1.778], [10.016, 7.841, 5.452], [4.998, 3.821, 5.246], [2.908, 0.149, 1.62], [9.322, 2.766, 8.926], [6.647, 6.814, 9.793], [1.134, 6.652, 9.304], [5.571, 5.994, 6.595]], "Si": [[3.606, 7.853, 4.064], [9.437, 0.376, 3.222], [0.206, 7.655, 10.129], [1.083, 7.782, 5.773], [8.645, 8.71, 5.373], [2.529, 10.04, 7.318], [2.5, 5.789, 9.439], [8.933, 3.807, 7.768], [7.468, 6.679, 3.377], [0.677, 0.06, 9.705], [1.321, 4.809, 6.891], [1.54, 0.942, 1.955], [9.629, 5.63, 1.584], [5.595, 3.573, 1.373], [5.732, 0.645, 9.786], [5.296, 5.424, 5.138], [4.38, 0.746, 1.842], [4.537, 0.136, 5.048], [7.289, 5.33, 9.86]]}}, "structure_relaxed_by_dft": {"cubic_cell_side_angstrom": 10.502, "positions_angstrom": {"La": [[8.09, 0.734, 7.803], [3.877, 2.801, 7.066], [7.124, 2.711, 4.466], [2.252, 4.447, 2.647], [8.925, 2.372, 0.766], [4.676, 6.735, 0.908], [7.822, 8.892, 0.387], [5.617, 7.87, 7.734]], "O": [[7.819, 4.888, 8.427], [6.801, 7.26, 2.04], [8.144, 2.959, 6.617], [3.201, 0.523, 6.044], [4.646, 0.694, 3.472], [7.133, 1.473, 10.054], [1.455, 6.346, 6.435], [9.66, 0.088, 9.288], [8.489, 5.18, 0.443], [5.336, 10.47, 0.794], [1.767, 0.411, 8.454], [6.628, 5.474, 4.168], [1.909, 2.336, 2.584], [0.816, 1.107, 0.451], [3.762, 8.054, 2.5], [10.428, 6.974, 1.135], [10.227, 4.572, 7.213], [1.428, 9.05, 6.73], [9.252, 7.847, 9.541], [7.64, 7.851, 4.442], [2.02, 3.763, 5.937], [8.695, 10.432, 1.871], [2.28, 4.608, 8.288], [0.553, 0.122, 2.943], [1.03, 9.043, 10.283], [6.049, 4.382, 10.485], [4.081, 6.329, 4.439], [6.934, 3.127, 2.13], [3.839, 6.649, 9.153], [6.411, 9.81, 9.083], [2.645, 5.284, 0.463], [8.876, 5.958, 2.982], [4.689, 4.708, 2.178], [5.768, 0.935, 5.744], [2.025, 7.914, 4.466], [9.086, 1.936, 3.403], [7.903, 9.08, 6.735], [9.001, 10.123, 4.603], [3.842, 9.244, 7.862], [4.765, 1.497, 8.857], [4.467, 8.99, 4.947], [4.577, 2.314, 1.304], [0.028, 4.334, 1.75], [10.024, 7.851, 5.461], [4.967, 3.801, 5.177], [2.911, 0.165, 1.604], [9.301, 2.769, 8.939], [6.619, 6.835, 9.786], [1.119, 6.631, 9.274], [5.516, 5.928, 6.592]], "Si": [[3.6, 7.864, 4.055], [9.459, 0.376, 3.23], [0.204, 7.631, 10.13], [1.094, 7.778, 5.791], [8.647, 8.712, 5.369], [2.591, 10.012, 7.32], [2.503, 5.799, 9.433], [8.906, 3.818, 7.795], [7.461, 6.658, 3.374], [0.709, 0.025, 9.682], [1.303, 4.803, 6.921], [1.535, 0.932, 1.941], [9.614, 5.624, 1.569], [5.584, 3.616, 1.402], [5.75, 0.652, 9.798], [5.264, 5.406, 5.121], [4.374, 0.781, 1.849], [4.552, 0.135, 5.047], [7.263, 5.356, 9.868]]}}, "run_times": ["a learned potential's quench at 7 K/ps in LAMMPS, 4 melts to a run, 4 runs (401 atoms): 2,485 to 4,068 s each on 4 vCPUs (AMD EPYC, Intel Xeon).", "a learned potential's quench of 6 small cells in LAMMPS (77 atoms): 223 s on 4 vCPUs (AMD EPYC).", "r²SCAN relaxation, 6 runs (77 to 82 atoms): 29 to 122 s each on 16 vCPUs (AMD EPYC, Intel Xeon).", "r²SCAN single point, 6 runs (77 to 82 atoms): 6 to 24 s each on 16 vCPUs (AMD EPYC, Intel Xeon).", "HSE06 single point, 6 runs (77 to 82 atoms): 16 to 36 s each on 16 vCPUs (AMD EPYC, Intel Xeon)."]}